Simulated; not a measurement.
{"film": "amorphous In–Ga–Zn oxide (In:Ga:Zn = 10:1:1)", "defect": "an added N₂ molecule", "series": "N₂ molecules in amorphous In–Ga–Zn oxide (In:Ga:Zn = 10:1:1), from site to site", "method": "Plane-wave PAW DFT in our DFT code, at the one k-point (¼, ¼, ¼) and at the film's own fixed lattice. r²SCAN found the structures, with the middle of a smooth cutoff at 330 eV in the searches and then at 540 eV. HSE06, DD-PBE0 and HISS are single points at those structures, at 510 eV. DD-PBE0 has 1/ε∞ = 0.25 of exact exchange, by the film's calculated ε∞, and HISS is a double range-separated hybrid. An even number of electrons was relaxed without spin, and then tested for a lower magnetic state in r²SCAN, but not in the hybrids. \"HSE06, relaxed\" is no single point, but has each structure converged again in HSE06. At each charge DFT relaxed starting structures about the site. Where a first round of those gave a form of the wanted sort, with an even number of electrons, a learned potential proposed more. The lowest form of that sort was taken, which needn't be the lowest in the cell. Where hops were searched, it then settled, step by step, into any lower minimum that it reaches with its charge kept, either over less than 0.2 eV or, if that minimum is no hop away, by a way no higher than its lowest hop. The film wasn't annealed about it. Only whole, neutral N₂ was searched. The first starts lay within about 3.5 Å of the chosen O, and were followed wherever they relaxed to. No dispersion correction was added, which would lower a molecule's energy in the film. Its turning and rattling are treated as harmonic vibrations, which is crude in a wide void. A formation energy counts from the free molecule at rest. The edges are from a 2×2×2 mesh through Γ. Electrons that spread over more than a quarter of the atoms are the band's, and give no value. Atoms' charges and spins, lengths and harmonic wavenumbers are r²SCAN's, the last with all but the defect's own atoms held. A free energy adds the ideal gases, those atoms' modes and an O₂'s spin states, less the chosen O's three modes for each O of the film that those atoms include or replace, and no other change in the film's vibrations or edges. To see whether the glass itself had relaxed, each of r²SCAN's forms was undone and relaxed, which can miss a gain. A form one hop away wasn't, and may include one. It's the end of a hop that was recorded, and others may end lower. In, Ga and Zn count as bonded to O, F or N within 2.65, 2.35 and 2.5 Å, and to Cl within 0.35 more. Two anions are bonded within 2.1 Å, or 2.3 with Cl. A metal's count of O leaves out an added O₂. Its bond to O is broken or made if it passes that length by 0.15 Å on both sides. Coordinates are in Å from the middle of the defect's anions, or from the O that has most of a lone hole, as are a form's distances to the chosen site and to other forms. The film's change leaves out any atom that is added or taken out, with its bonds.", "film's_making": "The film is modelled by 7 cubic, periodic and stoichiometric cells of 177 atoms, with no surface and no hydrogen of their own. A learned potential cooled each from a melt, at 30 K/ps from 1,900 to 700 K, at no pressure. Most compositions were cooled more slowly, but those like this one then tend to crystallise. 1 more of this film's cells was dropped for beginning to crystallise. r²SCAN relaxed the cells to zero pressure, though a cube keeps a shear stress of about 1 GPa, and aged them: it put a vacancy (neutral, and +2) or a proton at each O, or a hydride beside each metal atom, relaxed, undid that and relaxed again, and kept any form that was over 0.04 eV lower with no O–O or metal–metal bond. A wider search can still find lower ones. A sputtered or ALD film isn't made so, and its structure may differ.", "known_errors": "At 30 sites of ten such defects in three compositions, r²SCAN's search was repeated with up to twice the starts and other random shakes. Of their 55 forms, 51 kept their energy within 0.05 eV. The other four differed by 0.3 to 0.5 eV (20 to 35% of r²SCAN's mean gap), two each way, so a search can miss a lower form. In cells four times as large, relaxed again in r²SCAN at the lower cutoff and with no new search, 55 formation energies moved by 0.13 eV, and 39 levels by 0.12 (root mean squares; both about 9% of that gap). Those of charged added O, of two holes and of two trapped electrons moved by up to 0.5. At the same structures, 16 r²SCAN levels differed in VASP by 0.04 eV, and 47 formation energies by 0.08 (root mean squares; 3 and 6% of that gap).", "lab_check": "No energy or level of this defect in an amorphous film was compared with a measurement, so those and their trends with composition are unchecked.", "cell": {"atoms": "In60 Ga6 Zn6 O105", "side_Å": 13.24, "film's_density_g/cm³": 6.57}, "site": "cell 3, site 117, an O that was chosen beside its cell's widest void", "cell's_gap_eV": {"r²SCAN": 0.88, "HSE06": 1.93, "DD-PBE0": 2.62, "HISS": 2.84, "HSE06, relaxed": 2.02}, "charges": [{"charge": "0", "starting_structures": "27, of which 2 went to another place or bonding", "it_is": "an N₂ molecule", "bonds": ["N–N at 1.097 Å"], "its_anions": [{"atom": "N", "its_metals_(and_how_many_O_each_has)": "none", "Bader_charge_e": -0.05}, {"atom": "N", "its_metals_(and_how_many_O_each_has)": "Zn at 2.32 Å (4 O)", "Bader_charge_e": -0.09}], "from_the_chosen_site_Å": 2.19, "film's_change": {"furthest_move": "O by 0.56 Å", "move_over_0.5_Å": "1 O", "bonds_broken": "1 In–O", "bonds_made": "1 In–O"}, "atoms_within_3.5_Å_xyz": "N -0.29 -0.42 0.20; N 0.29 0.42 -0.20; O -1.83 1.52 0.60; O 0.84 -2.14 -1.17; Zn 0.16 2.41 0.98; O -1.89 -0.91 -1.85; Zn -2.80 -0.15 -0.09; In 2.28 -1.62 0.24; O 2.86 0.33 0.22; O 0.90 -2.06 1.89; In -0.04 -1.17 -2.95; O 1.06 1.68 2.51; O 1.29 0.45 -2.90; In 2.49 1.57 -1.50; O -1.34 0.19 3.02; In 0.67 -0.20 3.31; O -1.40 2.16 -2.23; O 1.42 3.10 -0.25; In -1.13 -2.76 1.69", "its_own_atoms'_wavenumbers_cm⁻¹": [2337, 310, 283, 240, 219, 130], "formation_energy_eV": {"r²SCAN": 1.54, "HSE06": 2.01, "DD-PBE0": 1.99, "HISS": 1.9, "HSE06, relaxed": 2.01}, "to_add_for_a_free_energy_eV": {"against": "1 bar of N₂", "100 °C": 0.63}}], "note_on_the_runs": "A run of rough relaxations has up to four, with the time of all and the steps of the longest.", "run_times": ["rough r²SCAN relaxations of a search, in our DFT code, 8 runs (177 to 179 atoms): 69 to 3,082 s each on 4 vCPUs (AMD EPYC, Intel Xeon).", "relaxations with a learned potential, and not DFT (179 atoms): 9 s on one shared H100.", "r²SCAN relaxation and single point, in our DFT code, 3 runs (177 to 179 atoms): 276 to 401 s each on 8 vCPUs (AMD EPYC, Intel Xeon).", "single points in HSE06, DD-PBE0, HISS, with the search for lower states, in our DFT code (179 atoms): 57 s on one H100.", "HSE06 relaxation and single point, in our DFT code (179 atoms): 39 s on one H100.", "r²SCAN force constants by finite differences, in our DFT code, 2 runs (177 to 179 atoms): 502 to 696 s each on 8 vCPUs (Intel Xeon).", "the molecule N₂ in each method, with its modes, in our DFT code (2 atoms): 176 s on 8 vCPUs (AMD EPYC 9755).", "rough r²SCAN relaxations of a search, in our DFT code (177 atoms): 65 s on 8 vCPUs (AMD EPYC).", "single points in HSE06, DD-PBE0, HISS, with the search for lower states, in our DFT code (177 atoms): 40 s on one H200.", "HSE06 relaxation and single point, in our DFT code (177 atoms): 21 s on one H200.", "single points in r²SCAN, HSE06, DD-PBE0, HISS, with the search for lower states, in our DFT code (177 atoms): 129 s on one H200.", "single points in HSE06, with the search for lower states, in our DFT code (177 atoms): 39 s on one H200."]}